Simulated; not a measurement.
{"film": "amorphous InGaZnO₄ of low density (5.24 g/cm³)", "defect": "a doubly ionised oxygen vacancy", "series": "Oxygen vacancies in whole cells of amorphous In–Ga–Zn oxides, from film to film", "method": "Plane-wave PAW DFT in our DFT code, at the one k-point (¼, ¼, ¼) and at the film's own fixed lattice. r²SCAN found the structures, with the middle of a smooth cutoff at 330 eV in the searches and then at 540 eV. HSE06, DD-PBE0 and HISS are single points at those structures, at 510 eV. DD-PBE0 has 1/ε∞ = 0.307 of exact exchange, by the film's calculated ε∞, and HISS is a double range-separated hybrid. An even number of electrons was relaxed without spin, and then tested for a lower magnetic state in r²SCAN, but not in the hybrids. \"HSE06, relaxed\" has each structure converged again in HSE06. The search alone was at the k-point (½, ½, ½). A site is named by the metals about its O in the perfect film. A vacancy's site is the O's place that is left over when all O are matched to those by the least movement. The vacancy was relaxed at every O, and again with each near O halfway into it. Further starts came from a learned potential, which relaxed nine hard shakes at every O, and annealed the 16 lowest sites for 16 ps at up to 900 K. The neutral vacancy was relaxed at every O and about the lowest ionised forms, with metals drawn together, but had no anneal of its own, which may raise the level. A neutral form counts only if it keeps its electrons, though one that gives them to the conduction band may lie lower. A minimum or a hop wasn't kept if its atoms that move over 0.5 Å (16 or more, for a neutral form) form a chain across the cell, and so join their own images. A glass can relax for good when it's disturbed. So at low or limiting minima the defect was undone and the film relaxed, and any gain of over 0.05 eV was added back there, and at each minimum that is nearer to that film than to the first. That test can miss a gain, so a low site may still owe some of its depth to one. It can also find a gain that a form hadn't taken, which puts that form too high. A vacancy's O was put back in its own place and in other holes, 24 of them for the lowest sites. Hops between those minima were then tried in rounds, the likeliest to carry the flow first, by nudged elastic bands, and each saddle was converged and relaxed down both sides. It gets the lesser of their gains, and lies no lower than either. A converged elastic band also joins its own ends, at its top, and a low one that failed to was run longer, with twice the images. A band can step over a narrow saddle or a gain, or pass through a minimum or a hop that spans the cell, and so may join its ends too low. A minimum's chain across the cell was counted from the first film. But once the search had ended, up to two refused minima of charge +2 were tested further, if they lay over 0.05 eV under the lowest and had no chain as counted from a film that had relaxed for good. Each was kept if it stayed that low after more tests for a gain, and also after allowing for its change against plain vacancies in a cell four times as large. A gain that those tests found was also added back at any kept minimum that is nearer to its film than to every earlier one. The long-range barrier is the top of the lowest way that was found from a site to its own periodic image, over the cell's lowest site, without the zero-point energy. The diffusivity D is that of one defect in equilibrium on the whole periodic network, as the mean of three axes. The search aims at the lowest way in any direction, so D is often that of one channel, which repeats from cell to cell. Rates are from harmonic transition-state theory with quantum modes and no thermal expansion, times Skodje and Truhlar's tunnelling factor for a parabolic barrier. A prefactor is one saddle's rate divided by exp(−barrier/kT), so it includes the zero-point energy, which the barrier leaves out. Every method's rate has r²SCAN's prefactor, in which any other mode within 15 cm⁻¹ of zero counts as 15. The modes are the whole cell's, at the search's settings. A site's share of the time includes its vibrations' free energy, and a rate from the lowest site counts only for that site's share. Only the sites and saddles that matter most were converged at 540 eV, and have their own hybrids and modes. The rest keep the search's energies, moved as those moved on average, though a hybrid can reorder them by a few tenths of an eV. A linear fit of ours, of the hybrids' energies to interatomic distances, then picked any further minima of charge +2 that a hybrid might put under the lowest, and up to three of those were converged too. One was passed over if it lay in another relaxed film, or if its own or a neighbour's undoing showed a gain in r²SCAN, or by that fit one of over half its depth in a hybrid. No value is the fit's. It also picked saddles to converge, where their assumed heights made a hybrid's way across seem too low or too high. A step's free energy is never taken as lower than that of either end. Where unconverged minima more than halved D in that way, the weightiest were converged too. A missed hop would make D too low, and a missed deeper site too high. A real film also has rarer and deeper sites than one cell, and other defects that trap, so fewer defects should move more slowly there. A formation energy has the Fermi level at the same method's conduction edge, with the atoms at rest, counts O from ½O₂ and H from ½H₂, and has Kumagai and Oba's correction for a charge's images, as the mean over the cell's converged structures at that charge. The level is the Fermi level at which the lowest forms that were found at the two charges tie, wherever they lie in the cell. It's counted from that edge, so one in the gap is negative. D is the vacancy's, as the net flow of O that it carries, and not a tracer's. D at the edge is for the Fermi level at the conduction edge, if the ionised vacancy freely becomes the cell's lowest neutral one, which is assumed not to move. That one's hops would raise it, and a lower neutral form would lower it. It leaves out the charge +1, and the change in vibrations between those two. In, Ga and Zn count as bonded to O within 2.65, 2.35 and 2.5 Å, and to H within 2.45, 2.2 and 2.25. A bond to O is broken or made if it passes that by 0.15 Å on both sides.", "film's_making": "The film is modelled by 8 cubic, periodic and stoichiometric cells of 168 atoms, with no surface and no hydrogen of their own. A learned potential cooled each from a melt, at 10 K/ps from 1,900 to 700 K, in a swollen box that it then released, which left it less dense, with wider voids. r²SCAN relaxed the cells to zero pressure, though a cube keeps a shear stress of about 1 GPa, and aged them: it put a vacancy (neutral, and +2) or a proton at each O, or a hydride beside each metal atom, relaxed, undid that and relaxed again, and kept any form that was over 0.04 eV lower with no O–O or metal–metal bond. A wider search can still find lower ones. A sputtered or ALD film isn't made so, and its structure may differ.", "known_errors": "An ionised vacancy's change fills much of so small a cell, so one cell's figures are rough. In six cells of different compositions, r²SCAN's search went on with more starts at every O, about 65% more hops and a longer anneal at 1,000 K. That found a lower way across in three, by 0.10 to 0.32 eV, and moved the barrier by 0.13 eV (root mean square; 9%) and D at 300 °C by 0.9 of a decade. In 12 cells the lowest site and the two weightiest saddles were converged again in a cell eight times as large, in r²SCAN at the lower cutoff and with no new search. The heights of 19 saddles moved by 0.27 eV (root mean square; 19% of the mean barrier), and by up to 0.8, while 5 didn't converge. None of those cells was of lowered density. A minimum that is nearer to several relaxed films than to the first takes the greatest of their gains, which may be too much. At the search's own sites every method takes r²SCAN's gain, which the lowest has in about a third of the cells. Some of a site's depth in a hybrid may be a gain of the film's that r²SCAN lacks. The remaining tests were of single hops in such films. At the full cutoff and with opposite finite differences, 12 hops' r²SCAN prefactors moved by 0.08 of a decade (root mean square; 20%), but the harmonic approximation itself wasn't tested. At the same structures, 31 r²SCAN barriers differed in VASP by 0.05 eV (root mean square; 6%). Against the RPA at the same structures, 36 barriers of defects with H were on average 12% lower in r²SCAN, and 7 to 8% in HSE06 and DD-PBE0, while HISS's scattered by 12%. For 24 of bare vacancies, the root mean square difference was 5% in HSE06 and DD-PBE0, 10% in r²SCAN and 14% in HISS.", "lab_check": "We found no measured barrier or rate that is known to be this defect's, so these values are unchecked. Models of films' anneals and transistors' drift that were built on like calculations have missed their tests against measurements.", "cell": {"name": "cell 6", "atoms": "In24 Ga24 Zn24 O96", "side_Å": 13.49, "film's_density_g/cm³": 5.24, "defects_per_cm³": "4e+20"}, "search": "697 relaxations and 630 tried hops gave 584 minima and 382 saddles that were kept. Of those, 10 sites and 10 tops were converged at 540 eV and kept, which in r²SCAN at 300 °C have 96% of the defect's time and 78% of the resistance. The main ones are given.", "lowest_sites": [{"site": "O 164 (In2Zn2)", "film's_change": {"furthest_move": "Zn by 2.19 Å", "move_over_0.5_Å": "5 Zn, 16 O, 4 Ga and 3 In", "bonds_broken": "4 In–O, 3 Ga–O and 8 Zn–O", "bonds_made": "6 In–O, 2 Ga–O and 6 Zn–O"}, "over_the_lowest_eV": {"r²SCAN": 0.0, "HSE06": 0.0, "DD-PBE0": 0.0, "HISS": 0.13, "HSE06, relaxed": 0.0}, "share_of_the_defect's_time_in_r²SCAN": {"100 °C": "72%", "400 °C": "15%"}, "notes": ["The site and the change that are given are counted from the first film, by which this form spans the cell. It lies nearer to a film that has itself relaxed, in which it's the vacancy of an O on Ga2Zn, 4.6 Å from that site, and moves 2 atoms by over 0.5 Å. It was kept after the search had ended, so no hop from it or neutral form about it was tried, and the barrier and D take the search's way across, which wasn't sought in its own film.", "In r²SCAN at the search's settings it lies 0.11 eV (6% of the long-range barrier) under the lowest site that the search kept. Relaxed again in a cell four times as large, where its form may change, it falls by 0.08 eV (5%) against plain vacancies, which isn't included.", "Its own film has gained 0.15 eV in the search's r²SCAN, and at the higher cutoffs 0.13 eV in r²SCAN, 0.02 eV in HSE06, 0.00 eV in DD-PBE0 and 0.04 eV in HISS. Each method had its own gain added back, with HSE06's for relaxed HSE06. A further 0.24 eV was added in every method, for a lower film that its own or another minimum's test found. For D that gain is a free energy, with both films' vibrations, and is never under zero. The search's own sites lack those corrections, so their shares of the time don't quite compare, and for D at the edge the neutral form has the vibrations of the lowest of them."]}, {"site": "O 137 (InGaZn)", "film's_change": {"furthest_move": "Ga by 1.93 Å", "move_over_0.5_Å": "5 Ga, 5 Zn, 2 In and 12 O", "bonds_broken": "3 In–O, 3 Ga–O and 7 Zn–O", "bonds_made": "3 In–O, 4 Ga–O and 4 Zn–O"}, "over_the_lowest_eV": {"r²SCAN": 0.13, "HSE06": 0.05, "DD-PBE0": 0.03, "HISS": 0.0, "HSE06, relaxed": 0.04}, "share_of_the_defect's_time_in_r²SCAN": {"100 °C": "1%", "400 °C": "1%"}, "notes": ["Here or in a minimum beside it the film itself has relaxed for good, for which 0.12 eV, from the search, was added to every method's energy."]}, {"site": "O 125 (GaZn2)", "film's_change": {"furthest_move": "Zn by 2.07 Å", "move_over_0.5_Å": "3 Zn, 1 O and 1 In", "bonds_broken": "1 In–O and 4 Zn–O", "bonds_made": "1 In–O and 4 Zn–O"}, "over_the_lowest_eV": {"r²SCAN": 0.25, "HSE06": 0.38, "DD-PBE0": 0.48, "HISS": 0.71, "HSE06, relaxed": 0.36}, "share_of_the_defect's_time_in_r²SCAN": {"100 °C": "8%", "400 °C": "37%"}, "notes": ["Here or in a minimum beside it the film itself has relaxed for good, for which 0.09 eV, from the search, was added to every method's energy."]}], "lowest_way_across_in_r²SCAN": {"steps": 17, "sites": "O 150 (In2Ga), O 162 (InZn2), O 80 (In3Zn), O 111 (InGaZn2), O 104 (InGaZn2), O 125 (GaZn2), O 110 (InGaZn), O 164 (In2Zn2), O 119 (In2Ga), O 94 (In2Ga), O 138 (In3), O 150 (In2Ga)"}, "limiting_steps": [{"step": "O moves into the vacancy", "top": "a saddle", "sites": ["In3", "In2Ga"], "O_moves_Å": 2.2, "film's_change": {"furthest_move": "O by 2.20 Å", "move_over_0.5_Å": "6 O, 3 In, 1 Ga and 1 Zn", "bonds_broken": "3 In–O, 1 Ga–O and 1 Zn–O", "bonds_made": "3 In–O and 1 Ga–O"}, "moving_O's_metals": "In at 2.13 Å (5 O), In at 2.15 Å (6 O), In at 2.37 Å (6 O)", "imaginary_wavenumber_cm⁻¹": 92, "over_the_lowest_site_eV": {"r²SCAN": 1.77, "HSE06": 1.94, "DD-PBE0": 2.01, "HISS": 2.23, "HSE06, relaxed": 1.93}, "prefactor_from_r²SCAN's_lowest_site_THz": {"100 °C": 190.0, "200 °C": 180.0, "300 °C": 170.0, "400 °C": 160.0}, "share_of_the_network's_resistance_in_r²SCAN": {"100 °C": "44%", "400 °C": "18%"}, "sets_the_barrier_in": ["r²SCAN"]}, {"step": "O moves into the vacancy", "top": "a saddle", "sites": ["In3", "In3Zn"], "O_moves_Å": 1.96, "film's_change": {"furthest_move": "O by 1.96 Å", "move_over_0.5_Å": "2 O and 1 In", "bonds_broken": "2 In–O and 2 Zn–O", "bonds_made": "1 In–O and 1 Zn–O"}, "moving_O's_metals": "In at 1.98 Å (4 O), In at 2.00 Å (5 O)", "atoms_within_3.5_Å_of_the_moving_O_xyz": "O 0.00 0.00 0.00; In -1.46 -1.17 0.64; In 0.78 1.71 -0.67; In -0.71 1.50 2.38; O -1.28 -0.54 2.60; O 0.69 2.62 1.26; O 2.44 -1.20 1.29; In 2.05 -2.27 -0.45; O 2.81 1.24 -0.43; O -3.28 -0.31 0.18; O 0.80 2.00 -2.69", "imaginary_wavenumber_cm⁻¹": 140, "over_the_lowest_site_eV": {"r²SCAN": 1.96, "HSE06": 2.02, "DD-PBE0": 2.06, "HISS": 2.18, "HSE06, relaxed": 2.01}, "prefactor_from_r²SCAN's_lowest_site_THz": {"100 °C": 1600.0, "200 °C": 1700.0, "300 °C": 1700.0, "400 °C": 1700.0}, "share_of_the_network's_resistance_in_r²SCAN": {"100 °C": "2%", "400 °C": "21%"}}, {"step": "O moves into the vacancy", "top": "a saddle", "sites": ["In2Ga", "In3Zn"], "O_moves_Å": 2.19, "film's_change": {"furthest_move": "O by 2.19 Å", "move_over_0.5_Å": "3 O, 1 Zn and 1 In", "bonds_broken": "3 In–O", "bonds_made": "2 In–O"}, "atoms_within_3.5_Å_of_the_moving_O_xyz": "O 0.00 0.00 0.00; Zn -1.40 -1.05 -0.75; In 1.01 -0.86 1.59; In 1.29 1.87 -0.12; O 2.57 0.07 0.41; O 0.71 1.54 -2.18; O -2.26 0.37 -1.60; O -0.53 -0.13 2.87; O 0.48 2.40 1.74; Ga -1.12 1.58 -2.32; In 2.59 -0.98 -1.44; In -1.35 1.71 2.40; O -1.40 -2.86 -0.95; O 0.62 -2.94 1.59", "imaginary_wavenumber_cm⁻¹": 79, "over_the_lowest_site_eV": {"r²SCAN": 1.86, "HSE06": 1.94, "HSE06, relaxed": 1.95}, "prefactor_from_r²SCAN's_lowest_site_THz": {"100 °C": 220.0, "200 °C": 230.0, "300 °C": 240.0, "400 °C": 240.0}, "share_of_the_network's_resistance_in_r²SCAN": {"100 °C": "8%", "400 °C": "16%"}, "sets_the_barrier_in": ["DD-PBE0", "HISS"]}, {"step": "the film rearranges about the defect", "top": "a saddle", "sites": ["InZn2"], "film's_change": {"furthest_move": "O by 2.07 Å", "move_over_0.5_Å": "7 O and 1 In", "bonds_broken": "4 In–O, 1 Ga–O and 1 Zn–O", "bonds_made": "1 In–O, 1 Ga–O and 1 Zn–O"}, "moving_O's_metals": "In at 2.11 Å (6 O), In at 2.18 Å (6 O), Ga at 2.19 Å (5 O)", "imaginary_wavenumber_cm⁻¹": 139, "over_the_lowest_site_eV": {"r²SCAN": 1.76, "DD-PBE0": 1.99, "HISS": 2.16}, "prefactor_from_r²SCAN's_lowest_site_THz": {"100 °C": 220.0, "200 °C": 200.0, "300 °C": 200.0, "400 °C": 190.0}, "share_of_the_network's_resistance_in_r²SCAN": {"100 °C": "0%", "400 °C": "0%"}, "sets_the_barrier_in": ["HSE06", "HSE06, relaxed"]}], "long-range_barrier_eV": {"r²SCAN": 1.77}, "its_range_across_methods": {"eV": 0.31, "percent_of_their_mean": 16}, "that_barrier_plus_the_lowest_site's_formation_energy_eV": {"r²SCAN": 4.27, "HSE06": 4.57, "DD-PBE0": 5.68, "HISS": 5.5, "HSE06, relaxed": 4.63}, "plainly_relaxed_vacancies_over_the_lowest_site_in_r²SCAN_eV": {"least": 0.33, "median": 1.63}, "level_(+2/0)_between_the_lowest_forms,_from_the_conduction_edge_eV": {"r²SCAN": 0.14, "HSE06": -0.1, "DD-PBE0": -0.61, "HISS": -0.39, "HSE06, relaxed": -0.14}, "diffusivity": {"100 °C": {"log10_of_D_in_cm²/s": {"r²SCAN": -23.7, "HSE06": -25.3, "DD-PBE0": -25.9, "HISS": -27.3, "HSE06, relaxed": -25.3}, "range_in_decades": 3.6, "log10_of_D_at_the_edge": {"r²SCAN": -23.7, "HSE06": -27.7, "DD-PBE0": -42.2, "HISS": -37.9, "HSE06, relaxed": -28.9}}, "200 °C": {"log10_of_D_in_cm²/s": {"r²SCAN": -18.8, "HSE06": -19.8, "DD-PBE0": -20.3, "HISS": -21.3, "HSE06, relaxed": -19.9}, "range_in_decades": 2.6, "log10_of_D_at_the_edge": {"r²SCAN": -18.8, "HSE06": -21.6, "DD-PBE0": -33.1, "HISS": -29.7, "HSE06, relaxed": -22.6}}, "300 °C": {"log10_of_D_in_cm²/s": {"r²SCAN": -15.7, "HSE06": -16.3, "HISS": -17.5, "HSE06, relaxed": -16.3}, "range_in_decades": 1.8, "log10_of_D_at_the_edge": {"r²SCAN": -15.7}}, "400 °C": {"log10_of_D_in_cm²/s": {"r²SCAN": -13.5, "HSE06": -13.9, "DD-PBE0": -14.1, "HISS": -14.8, "HSE06, relaxed": -13.9}, "range_in_decades": 1.3, "log10_of_D_at_the_edge": {"r²SCAN": -13.5, "HSE06": -14.9, "DD-PBE0": -22.9, "HISS": -20.6, "HSE06, relaxed": -15.6}}}, "Arrhenius_fit_of_D": {"activation_energy_eV": {"r²SCAN": 1.69}, "log10_of_D0_in_cm²/s": {"r²SCAN": -0.8, "HSE06": 0.4, "DD-PBE0": 0.6, "HISS": 0.7, "HSE06, relaxed": 0.3}}, "notes": ["The defect was undone at 94 minima of charge +2, and gains of up to 0.39 eV were added back at 67 of all 584. Without that, r²SCAN's barrier in the search would be 2.15 eV and not 1.76.", "After those tests another refused minimum of that sort lay 0.10 eV (6% of the long-range barrier) under the lowest that is kept, in the search's r²SCAN. It didn't have the full tests, which most such minima fail."], "run_times": ["rough r²SCAN relaxations of a search, in our DFT code, 375 runs (168 atoms): 49 to 1,487 s each on 4 vCPUs (AMD EPYC, Intel Xeon).", "rough r²SCAN searches for saddles, from guesses or nudged elastic bands, with their descents, in our DFT code, 270 runs (167 atoms): 90 to 6,600 s each on 4 vCPUs (AMD EPYC, Intel Xeon).", "rough r²SCAN nudged elastic bands with twice the images, and their saddles and descents, in our DFT code, 3 runs (167 atoms): 646 to 1,784 s each on 8 vCPUs (AMD EPYC).", "rough r²SCAN relaxations of a search, in our DFT code, 69 runs (168 atoms): 50 to 937 s each on 8 vCPUs (AMD EPYC, Intel Xeon).", "rough r²SCAN relaxations in a cell four times as large, in our DFT code, 6 runs (671 to 672 atoms): 203 to 578 s each on 16 vCPUs (AMD EPYC, Intel Xeon).", "r²SCAN relaxation and single point, in our DFT code, 11 runs (167 to 168 atoms): 198 to 568 s each on 8 vCPUs (AMD EPYC, Intel Xeon).", "single points in HSE06, DD-PBE0, HISS, with the search for lower states, in our DFT code, 21 runs (167 to 168 atoms): 40 to 70 s each on one H100.", "HSE06 relaxation and single point, in our DFT code, 10 runs (167 atoms): 22 to 39 s each on one H100.", "the whole cell's rough r²SCAN force constants, by finite differences, in our DFT code, 22 runs (167 to 168 atoms): 136 to 208 s each on one H100.", "r²SCAN saddle search and single point, in our DFT code, 10 runs (167 atoms): 222 to 555 s each on 8 vCPUs (AMD EPYC, Intel Xeon).", "HSE06 saddle search and single point, in our DFT code, 10 runs (167 atoms): 33 to 50 s each on one H100.", "the molecule O₂ in each method, in our DFT code (2 atoms): 46 s on one H200."]}